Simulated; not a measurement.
{"material": "P-3m1 Ni₂In₃(0001) on P31c Si₃N₄(10-10)", "family": "metals on semiconductors and insulators", "design": {"substrate": "Si3N4 P31c", "film": "Ni2In3", "fit": 1}, "method": "One abrupt interface between two stoichiometric slabs in vacuum, at 0 K, with the film strained to the substrate. Indices are on the axes of each space group's standard setting. Each crystal was relaxed beforehand in r²SCAN+rVV10 in VASP. The learned potential PET-MAD ranked its faces and endings, and with D3 chose the arrangement, and but for magnetic metals and some other magnets set the film's thinning and inner displacements and each slab's far face, which DFT holds as they are. r²SCAN+rVV10 in our DFT code (PAW, 480 eV, dipole correction) relaxed up to 6 Å on each side of the interface, and the same atoms of each slab alone, for up to three pairs of endings. The values are those of the pair with the highest work of separation less the cost of its two cuts, which is the potential's less what the bare slabs gain in DFT. Band edges are those of the unstrained bulk crystals in HSE06, plus any spin–orbit shift from r²SCAN in VASP, lined up by the atoms' potentials in each slab's middle, and followed to the interface along any field there.", "check_against_measurements": {"summary": "The barriers were compared with published measurements on 249 pairs, whatever face was measured and with a pair's two barriers related by its measured gap, and were 0.45 eV off for electrons and 0.53 for holes (root mean square), with the largest misses on wide gaps. Their differences between two substrates under one metal beat predicting none, though for electrons only narrowly without the gaps of over 5 eV, but those between two metals on one substrate didn't: they were 0.44 eV off against 0.38, though 70% of those measured at 0.2 eV or more had the right sign. The works were compared with those of 62 pairs, mostly from liquid drops on ceramics or glass and then raised by 28% (the median by which the solid metals' calculated surface energies exceed their liquids' measured surface tensions), and were 0.76 J/m² too high on average, most of all on nitrides, SiC and diamond, and their differences were worse than predicting none (1.04 against 0.54 J/m²). The dipole is unchecked. Where two metals' barriers were calculated to differ by 0.65 eV or more, the measured difference was typically a third of that, so a ranking of metals is the calculation's, and may not hold in real contacts. The 25 electron barriers that were calculated at 0.6 eV or less, with 1.5 eV or more for holes, were 0.5 eV too low on average. About a fifth of the library was added after this comparison: most of its magnets, ordered alloys and semimetals, every crystal of over 24 atoms, and those with Pr, Nd or a noble gas. Eleven electron barriers with those metals, seven of them Cr's, were then 0.77 eV off, or 0.43 without Cr on BN, which was 2.2 eV too low. Three more were stopped unfinished.", "properties": {"electron barrier": {"bar": "missed, with an error in a change of substrate of 0.63 eV, against a bar of 0.40 and 1.31 for predicting no change", "least_change_taken_as_resolved": "0.65 eV"}, "hole barrier": {"bar": "missed, with an error in a change of substrate of 0.80 eV, against a bar of 0.40 and 1.71 for predicting no change", "least_change_taken_as_resolved": "0.8 eV"}}, "failed": {"a barrier's change between two metals on one substrate": "an error of 0.44 eV, against a bar of 0.40 and 0.38 for predicting no change", "work of separation": "an error in a change of 1.04 J/m², against a bar of 0.45 and 0.54 for predicting no change"}}, "known_limit": "Against measurements of liquid metals on crystals with a gap, this method's works of separation did worse than predicting no change. They are those of ideal, clean faces, and can be many times the measured ones, above all on diamond, SiC and nitrides.", "warnings": ["Only those faces of Si₃N₄ that have small cells were tried, so it may have one of lower energy.", "Nothing tests how far the two crystals would react in time, or whether this interface could be grown. Other faces, endings or oxygen contents can give very different values."], "caution": "Some of these results are doubtful; see the notes after them.", "substrate": {"formula": "Si3N4", "space_group": "P31c", "lattice_lengths_A": [7.744, 7.744, 5.614], "face": "(10-10)", "cells_in_the_ending": 1, "outer_planes_before_relaxing": "Si, SiN at 0.7 Å, N₄ at 1.2 Å, Si at 1.7 Å (the cut goes through a plane of Si₂, and leaves it partly filled, with Si)", "on_the_relaxed_bare_face": "each element's outermost atom lies at a depth of 0.0 Å for Si and 0.1 Å for N", "hse06_gap_eV": 6.14, "r2scan_rvv10_gap_without_spin_orbit_coupling_eV": 5.31, "spin_orbit_coupling_included": false, "bare_ionisation_energy_eV": 6.66, "bare_electron_affinity_eV": 0.52}, "film": {"formula": "Ni2In3", "space_group": "P-3m1", "lattice_lengths_A": [4.377, 4.377, 5.264], "face": "(0001)", "cells_in_the_ending": 1, "outer_planes_before_relaxing": "In, Ni at 1.1 Å, In at 1.9 Å, Ni at 2.6 Å", "on_the_relaxed_bare_face": "each element's outermost atom lies at a depth of 0.0 Å for In and 1.1 Å for Ni", "note": "The lattice lengths are the unstrained crystal's, and the bare levels the strained film's.", "bare_work_function_eV": 4.32}, "fit": "8 cells of Ni₂In₃(0001) on 3 of Si₃N₄(10-10), with [1-100] along [1-210], in 130.4 Å² and 372 atoms; the film is strained by +2.1% and −3.8% in the plane and +0.9% along its normal", "values": {"electron_barrier_eV": 3.9, "hole_barrier_eV": 2.24, "work_of_separation_J_per_m2": 1.85, "shortest_distance_across_A": 2.11, "interface_dipole_eV": -0.1}, "standard_errors": {}, "definitions": {"electron_barrier_eV": "The substrate's conduction edge less the Fermi level.", "hole_barrier_eV": "The Fermi level less the substrate's valence edge.", "work_of_separation_J_per_m2": "The energy to part the interface into two relaxed slabs, with the film still strained.", "shortest_distance_across_A": "The shortest distance between an atom of the substrate and one of the film.", "interface_dipole_eV": "How far joining raises the film's levels against the substrate's, from where a common vacuum level puts them."}, "search": ["the learned potential PET-MAD, with D3's dispersion, relaxed 32 placings of 2 pairs of endings, and has a work of separation of 1.93 J/m² for this one", "Si₃N₄ ends, before relaxing and in one cell of its face, in Si, SiN at 0.7 Å, N₄ at 1.2 Å, Si at 1.7 Å (the cut goes through a plane of Si₂, and leaves it partly filled, with Si)", "Ni₂In₃ ends, before relaxing and in one cell of its face, in In, Ni at 1.1 Å, In at 1.9 Å, Ni at 2.6 Å"], "other_endings": ["in the same DFT with Si₃N₄ ending in N₂, Si₂N at 0.5 Å, Si at 1.1 Å, Si at 1.7 Å (the cut goes through a plane of N₄, and leaves it partly filled, with N₂), which ranks 0.48 J/m² behind: electron barrier 3.93 eV, hole barrier 2.22 eV, dipole −1.90 eV and work of separation 1.60 J/m², with a bare ionisation energy of 8.44 eV for Si₃N₄ and Ni–N nearest across (its joined cell's furthest atom, of In, moved 1.17 Å; less sure, for a rearranged bare slab and the start of a reaction or of mixing)"], "bonding": "shortest distance across 2.11 Å (In–N, the film's atom first); contacts within 1.17 times their covalent radii and 0.7 Å of both atoms' shortest: In–N 6.1 per nm² at 2.11–2.40 Å, Ni–Si 3.8 per nm² at 2.24–2.43 Å, In–Si 3.1 per nm² at 2.74–2.88 Å", "structure": {"cell_A": [[0.0, 7.744, 0.0], [-16.841, 0.0, 0.0], [0.0, 0.0, 48.0]], "symbols": "Si Si N N N N N Si Si Si Si N N N N N N Si Si Si Si N N N N N Si Si Si Si N N N N N Si Si Si Si N N N N N N Si Si Si Si N N N N N Si Si Si Si N N N N N Si Si Si Si N N N N N N Si Si Si Si N N N N N Si Si Si Si N N N N N Si Si Si Si N N N N N N Si Si Si Si N N N N N Si Si Si Si N N N N N Si Si Si Si N N N N N N Si Si Si Si N N N N N Si Si Si Si N N N N N Si Si Si Si N N N N N N Si Si Si Si N N N N N Si Si Si Si N N N N N Si Si Si Si N N N N N N Si Si Si Si N N N N N Si Si Si Si N N N N N Si Si Si Si N N N N N N Si Si Si Si N N N N N Si Si Si Si N N N N N Si Si Si Si N N N N N N Si Si Si Si N N N N N Si Si In Ni In Ni In In Ni In Ni In In Ni In Ni In In Ni In Ni In In Ni In Ni In In Ni In Ni In In Ni In Ni In In Ni In Ni In In Ni In Ni In In Ni In Ni In In Ni In Ni In In Ni In Ni In In Ni In Ni In In Ni In Ni In In Ni In Ni In In Ni In Ni In In Ni In Ni In In Ni In Ni In In Ni In Ni In In Ni In Ni In In Ni In Ni In In Ni In Ni In In Ni In Ni In In Ni In Ni In", "substrate_atoms": 252, "positions_from_the_learned_potential_A": [[-5.66, 0.75, 6.6], [-8.59, 2.34, 7.22], [-9.63, 1.05, 6.74], [-6.95, 1.63, 7.07], [-9.04, 3.83, 6.88], [-11.15, 6.88, 7.09], [-8.28, 6.31, 7.45], [-9.55, 7.31, 7.7], [-6.77, 6.42, 8.21], [-6.82, 1.58, 8.89], [-8.57, 4.72, 8.19], [-6.88, 4.86, 8.89], [-8.33, 2.3, 9.04], [-9.64, 7.73, 9.37], [-6.77, 7.7, 9.39], [-11.06, 2.43, 9.38], [-9.76, 4.97, 9.5], [-5.64, 4.11, 9.82], [-9.63, 1.61, 9.9], [-9.61, 6.41, 10.46], [-6.79, 7.4, 11.06], [-11.0, 6.51, 11.48], [-8.21, 6.5, 11.45], [-5.93, 3.87, 11.55], [-9.7, 1.69, 11.62], [-6.89, 1.16, 11.93], [-5.61, 2.3, 12.2], [-5.61, 5.22, 12.58], [-8.42, 1.35, 12.75], [-8.42, 6.17, 13.13], [-9.7, 5.03, 13.4], [-6.89, 5.56, 13.71], [-8.74, 7.74, 13.78], [-11.01, 2.66, 13.89], [-8.2, 2.63, 13.91], [-9.59, 3.56, 14.32], [-6.78, 2.56, 14.9], [-6.78, 5.5, 15.44], [-8.42, 0.22, 15.47], [-6.89, 1.03, 15.71], [-8.2, 6.32, 16.0], [-9.58, 3.87, 16.02], [-6.78, 3.87, 16.02], [-11.01, 6.32, 16.04], [-9.7, 1.03, 16.32], [-5.61, 0.22, 16.57], [-9.59, 5.5, 16.6], [-9.59, 2.56, 17.14], [-6.78, 3.56, 17.72], [-11.01, 2.63, 18.13], [-8.2, 2.66, 18.15], [-5.93, 0.0, 18.26], [-9.7, 5.56, 18.33], [-6.89, 5.03, 18.64], [-5.61, 6.17, 18.91], [-5.61, 1.35, 19.29], [-8.42, 5.22, 19.46], [-8.42, 2.3, 19.84], [-9.7, 1.16, 20.11], [-6.88, 1.73, 20.4], [-8.71, 3.89, 20.54], [-11.0, 6.52, 20.6], [-8.21, 6.51, 20.59], [-9.59, 7.43, 21.05], [-6.8, 6.43, 21.56], [-6.81, 1.66, 22.11], [-8.43, 4.12, 22.26], [-6.93, 5.01, 22.57], [-8.22, 2.46, 22.73], [-9.6, 7.73, 22.77], [-6.84, 0.02, 22.6], [-11.0, 2.5, 22.71], [-9.69, 4.89, 23.23], [-5.68, 4.79, 23.78], [-9.63, 1.64, 23.29], [-9.65, 6.47, 24.01], [-6.81, 7.4, 24.26], [-11.08, 6.58, 24.91], [-8.29, 6.91, 25.06], [-6.05, 3.81, 25.12], [-9.74, 1.69, 25.04], [-6.83, 1.14, 25.08], [-5.7, 2.27, 24.61], [-8.35, 0.98, 25.9], [-0.04, 0.75, 6.6], [-2.97, 2.34, 7.22], [-4.02, 1.05, 6.74], [-1.34, 1.63, 7.07], [-3.43, 3.83, 6.88], [-5.53, 6.88, 7.09], [-2.66, 6.31, 7.45], [-3.93, 7.31, 7.7], [-1.16, 6.42, 8.21], [-1.21, 1.58, 8.89], [-2.96, 4.72, 8.19], [-1.27, 4.86, 8.89], [-2.72, 2.3, 9.04], [-4.03, 7.73, 9.37], [-1.15, 7.7, 9.39], [-5.45, 2.43, 9.38], [-4.15, 4.97, 9.5], [-0.03, 4.11, 9.82], [-4.01, 1.61, 9.9], [-4.0, 6.41, 10.46], [-1.17, 7.4, 11.06], [-5.39, 6.51, 11.48], [-2.6, 6.5, 11.45], [-0.32, 3.87, 11.55], [-4.08, 1.69, 11.62], [-1.28, 1.16, 11.93], [-0.0, 2.3, 12.2], [-0.0, 5.22, 12.58], [-2.81, 1.35, 12.75], [-2.81, 6.17, 13.13], [-4.08, 5.03, 13.4], [-1.28, 5.56, 13.71], [-3.12, 7.74, 13.78], [-5.4, 2.66, 13.89], [-2.59, 2.63, 13.91], [-3.97, 3.56, 14.32], [-1.17, 2.56, 14.9], [-1.17, 5.5, 15.44], [-2.81, 0.22, 15.47], [-1.28, 1.03, 15.71], [-2.59, 6.32, 16.0], [-3.97, 3.87, 16.02], [-1.16, 3.87, 16.02], [-5.4, 6.32, 16.04], [-4.08, 1.03, 16.32], [-0.0, 0.22, 16.57], [-3.97, 5.5, 16.6], [-3.97, 2.56, 17.14], [-1.17, 3.56, 17.72], [-5.4, 2.63, 18.13], [-2.59, 2.66, 18.15], [-0.32, 0.0, 18.26], [-4.08, 5.56, 18.33], [-1.28, 5.03, 18.64], [-0.0, 6.17, 18.91], [-0.0, 1.35, 19.29], [-2.81, 5.22, 19.46], [-2.81, 2.3, 19.84], [-4.08, 1.16, 20.11], [-1.28, 1.67, 20.4], [-3.13, 3.89, 20.51], [-5.39, 6.5, 20.58], [-2.56, 6.48, 20.61], [-3.96, 7.4, 20.97], [-1.14, 6.42, 21.64], [-1.14, 1.65, 22.12], [-2.81, 4.14, 22.22], [-1.27, 4.94, 22.56], [-2.56, 2.48, 22.64], [-3.92, 7.74, 22.63], [-1.16, 0.02, 22.73], [-5.46, 2.37, 22.86], [-4.0, 4.94, 23.2], [-0.01, 4.08, 23.46], [-3.92, 1.62, 23.11], [-3.94, 6.55, 23.87], [-1.15, 7.46, 24.44], [-5.51, 6.38, 24.56], [-2.76, 7.02, 25.05], [-0.27, 3.69, 25.13], [-4.09, 1.69, 24.82], [-1.22, 1.18, 25.31], [-16.65, 2.13, 25.7], [-2.87, 1.12, 25.86], [-11.27, 0.75, 6.6], [-14.2, 2.34, 7.22], [-15.24, 1.05, 6.74], [-12.57, 1.63, 7.07], [-14.65, 3.83, 6.88], [-16.76, 6.88, 7.09], [-13.89, 6.31, 7.45], [-15.16, 7.31, 7.7], [-12.39, 6.42, 8.21], [-12.43, 1.58, 8.89], [-14.18, 4.72, 8.19], [-12.49, 4.86, 8.89], [-13.95, 2.3, 9.04], [-15.26, 7.73, 9.37], [-12.38, 7.7, 9.39], [-16.67, 2.43, 9.38], [-15.37, 4.97, 9.5], [-11.26, 4.11, 9.82], [-15.24, 1.61, 9.9], [-15.22, 6.41, 10.46], [-12.4, 7.4, 11.06], [-16.62, 6.51, 11.48], [-13.82, 6.5, 11.45], [-11.54, 3.87, 11.55], [-15.31, 1.69, 11.62], [-12.5, 1.16, 11.93], [-11.23, 2.3, 12.2], [-11.23, 5.22, 12.58], [-14.04, 1.35, 12.75], [-14.04, 6.17, 13.13], [-15.31, 5.03, 13.4], [-12.5, 5.56, 13.71], [-14.35, 7.74, 13.78], [-16.62, 2.66, 13.89], [-13.82, 2.63, 13.91], [-15.2, 3.56, 14.32], [-12.39, 2.56, 14.9], [-12.39, 5.5, 15.44], [-14.04, 0.22, 15.47], [-12.5, 1.03, 15.71], [-13.82, 6.32, 16.0], [-15.2, 3.87, 16.02], [-12.39, 3.87, 16.02], [-16.62, 6.32, 16.04], [-15.31, 1.03, 16.32], [-11.23, 0.22, 16.57], [-15.2, 5.5, 16.6], [-15.2, 2.56, 17.14], [-12.39, 3.56, 17.72], [-16.62, 2.63, 18.13], [-13.82, 2.66, 18.15], [-11.54, 0.0, 18.26], [-15.31, 5.56, 18.33], [-12.5, 5.03, 18.64], [-11.23, 6.17, 18.91], [-11.23, 1.35, 19.29], [-14.04, 5.22, 19.46], [-14.04, 2.3, 19.84], [-15.31, 1.16, 20.11], [-12.5, 1.7, 20.39], [-14.35, 3.89, 20.5], [-16.62, 6.5, 20.59], [-13.8, 6.49, 20.6], [-15.19, 7.41, 20.99], [-12.39, 6.43, 21.61], [-12.38, 1.66, 22.12], [-14.04, 4.12, 22.2], [-12.52, 4.94, 22.52], [-13.81, 2.46, 22.65], [-15.21, 7.73, 22.65], [-12.39, 0.03, 22.68], [-16.61, 2.52, 22.67], [-15.29, 4.88, 23.17], [-11.26, 4.09, 23.42], [-15.22, 1.63, 23.14], [-15.27, 6.48, 23.86], [-12.41, 7.45, 24.36], [-16.64, 6.56, 24.86], [-13.94, 6.81, 24.92], [-11.75, 3.72, 25.03], [-15.27, 1.62, 24.84], [-12.59, 1.08, 25.36], [-11.34, 2.2, 25.78], [-14.22, 0.75, 25.86], [-15.79, 1.65, 41.4], [-1.06, 2.91, 40.3], [-15.8, 4.24, 39.58], [-15.8, 1.69, 38.71], [-1.06, 2.99, 37.66], [-15.8, 1.62, 36.11], [-1.06, 2.92, 34.99], [-15.8, 4.24, 34.23], [-15.8, 1.69, 33.48], [-1.06, 2.98, 32.35], [-15.8, 1.58, 30.7], [-1.03, 2.91, 29.65], [-15.77, 3.94, 28.51], [-15.67, 1.4, 27.72], [-1.74, 3.9, 26.68], [-3.16, 1.65, 41.4], [-5.27, 2.91, 40.3], [-3.17, 4.24, 39.58], [-3.17, 1.69, 38.71], [-5.27, 2.99, 37.66], [-3.17, 1.62, 36.11], [-5.27, 2.92, 34.99], [-3.17, 4.24, 34.23], [-3.17, 1.69, 33.48], [-5.27, 2.98, 32.35], [-3.17, 1.54, 30.75], [-5.25, 2.8, 29.6], [-3.18, 4.23, 29.36], [-3.2, 1.87, 27.95], [-5.15, 3.57, 27.09], [-1.06, 5.52, 41.4], [-3.17, 6.78, 40.3], [-1.06, 0.37, 39.58], [-1.06, 5.57, 38.71], [-3.17, 6.87, 37.66], [-1.06, 5.49, 36.11], [-3.17, 6.79, 34.99], [-1.06, 0.37, 34.23], [-1.06, 5.56, 33.48], [-3.17, 6.86, 32.35], [-0.93, 5.51, 30.89], [-3.17, 6.83, 29.72], [-1.1, 0.47, 28.74], [-1.12, 5.57, 28.44], [-3.28, 6.34, 27.12], [-7.37, 1.65, 41.4], [-9.48, 2.91, 40.3], [-7.38, 4.24, 39.58], [-7.38, 1.69, 38.71], [-9.48, 2.99, 37.66], [-7.38, 1.62, 36.11], [-9.48, 2.92, 34.99], [-7.38, 4.24, 34.23], [-7.38, 1.69, 33.48], [-9.48, 2.98, 32.35], [-7.33, 1.54, 30.79], [-9.53, 2.92, 29.8], [-7.35, 4.15, 29.32], [-7.61, 1.61, 28.01], [-9.26, 3.38, 27.16], [-5.27, 5.52, 41.4], [-7.38, 6.78, 40.3], [-5.27, 0.37, 39.58], [-5.27, 5.57, 38.71], [-7.38, 6.87, 37.66], [-5.27, 5.49, 36.11], [-7.38, 6.79, 34.99], [-5.27, 0.37, 34.23], [-5.27, 5.56, 33.48], [-7.38, 6.86, 32.35], [-5.28, 5.63, 30.92], [-7.35, 6.79, 29.68], [-5.32, 0.43, 28.6], [-5.35, 5.66, 28.43], [-7.47, 6.08, 27.01], [-11.58, 1.65, 41.4], [-13.69, 2.91, 40.3], [-11.59, 4.24, 39.58], [-11.59, 1.69, 38.71], [-13.69, 2.99, 37.66], [-11.59, 1.62, 36.11], [-13.69, 2.92, 34.99], [-11.59, 4.24, 34.23], [-11.59, 1.69, 33.48], [-13.69, 2.98, 32.35], [-11.63, 1.61, 30.79], [-13.73, 2.88, 29.73], [-11.71, 4.18, 28.88], [-11.31, 1.8, 28.07], [-13.31, 4.76, 26.0], [-9.48, 5.52, 41.4], [-11.59, 6.78, 40.3], [-9.48, 0.37, 39.58], [-9.48, 5.57, 38.71], [-11.59, 6.87, 37.66], [-9.48, 5.49, 36.11], [-11.59, 6.79, 34.99], [-9.48, 0.37, 34.23], [-9.48, 5.56, 33.48], [-11.59, 6.86, 32.35], [-9.56, 5.48, 30.92], [-11.63, 6.74, 29.66], [-9.46, 0.33, 29.07], [-9.47, 5.49, 28.46], [-11.18, 6.78, 27.07], [-13.69, 5.52, 41.4], [-15.8, 6.78, 40.3], [-13.69, 0.37, 39.58], [-13.69, 5.57, 38.71], [-15.8, 6.87, 37.66], [-13.69, 5.49, 36.11], [-15.8, 6.79, 34.99], [-13.69, 0.37, 34.23], [-13.69, 5.56, 33.48], [-15.8, 6.86, 32.35], [-13.77, 5.47, 30.8], [-15.78, 6.79, 29.58], [-13.58, 0.43, 28.76], [-13.78, 5.58, 28.25], [-16.12, 6.5, 26.96]], "relaxed_positions_A": [[-5.66, 0.75, 6.6], [-8.59, 2.34, 7.22], [-9.63, 1.05, 6.74], [-6.95, 1.63, 7.07], [-9.04, 3.83, 6.88], [-11.15, 6.88, 7.09], [-8.28, 6.31, 7.45], [-9.55, 7.31, 7.7], [-6.77, 6.42, 8.21], [-6.82, 1.58, 8.89], [-8.57, 4.72, 8.19], [-6.88, 4.86, 8.89], [-8.33, 2.3, 9.04], [-9.64, 7.73, 9.37], [-6.77, 7.7, 9.39], [-11.06, 2.43, 9.38], [-9.76, 4.97, 9.5], [-5.64, 4.11, 9.82], [-9.63, 1.61, 9.9], [-9.61, 6.41, 10.46], [-6.79, 7.4, 11.06], [-11.0, 6.51, 11.48], [-8.21, 6.5, 11.45], [-5.93, 3.87, 11.55], [-9.7, 1.69, 11.62], [-6.89, 1.16, 11.93], [-5.61, 2.3, 12.2], [-5.61, 5.22, 12.58], [-8.42, 1.35, 12.75], [-8.42, 6.17, 13.13], [-9.7, 5.03, 13.4], [-6.89, 5.56, 13.71], [-8.74, 7.74, 13.78], [-11.01, 2.66, 13.89], [-8.2, 2.63, 13.91], [-9.59, 3.56, 14.32], [-6.78, 2.56, 14.9], [-6.78, 5.5, 15.44], [-8.42, 0.22, 15.47], [-6.89, 1.03, 15.71], [-8.2, 6.32, 16.0], [-9.58, 3.87, 16.02], [-6.78, 3.87, 16.02], [-11.01, 6.32, 16.04], [-9.7, 1.03, 16.32], [-5.61, 0.22, 16.57], [-9.59, 5.5, 16.6], [-9.59, 2.56, 17.14], [-6.78, 3.56, 17.72], [-11.01, 2.63, 18.13], [-8.2, 2.66, 18.15], [-5.93, 0.0, 18.26], [-9.7, 5.56, 18.33], [-6.89, 5.03, 18.64], [-5.61, 6.17, 18.91], [-5.61, 1.35, 19.29], [-8.42, 5.22, 19.46], [-8.42, 2.3, 19.84], [-9.7, 1.16, 20.11], [-6.88, 1.73, 20.4], [-8.7, 3.89, 20.54], [-11.0, 6.52, 20.6], [-8.21, 6.51, 20.59], [-9.59, 7.42, 21.05], [-6.8, 6.43, 21.57], [-6.82, 1.66, 22.12], [-8.43, 4.13, 22.26], [-6.94, 5.0, 22.58], [-8.23, 2.46, 22.73], [-9.61, 7.72, 22.77], [-6.85, 0.02, 22.61], [-11.01, 2.5, 22.72], [-9.69, 4.89, 23.23], [-5.68, 4.79, 23.8], [-9.64, 1.64, 23.29], [-9.65, 6.47, 24.02], [-6.8, 7.4, 24.27], [-11.08, 6.58, 24.94], [-8.29, 6.92, 25.07], [-6.03, 3.81, 25.16], [-9.75, 1.67, 25.05], [-6.82, 1.15, 25.09], [-5.69, 2.28, 24.64], [-8.35, 0.99, 25.89], [-0.04, 0.75, 6.6], [-2.97, 2.34, 7.22], [-4.02, 1.05, 6.74], [-1.34, 1.63, 7.07], [-3.43, 3.83, 6.88], [-5.53, 6.88, 7.09], [-2.66, 6.31, 7.45], [-3.93, 7.31, 7.7], [-1.16, 6.42, 8.21], [-1.21, 1.58, 8.89], [-2.96, 4.72, 8.19], [-1.27, 4.86, 8.89], [-2.72, 2.3, 9.04], [-4.03, 7.73, 9.37], [-1.15, 7.7, 9.39], [-5.45, 2.43, 9.38], [-4.15, 4.97, 9.5], [-0.03, 4.11, 9.82], [-4.01, 1.61, 9.9], [-4.0, 6.41, 10.46], [-1.17, 7.4, 11.06], [-5.39, 6.51, 11.48], [-2.6, 6.5, 11.45], [-0.32, 3.87, 11.55], [-4.08, 1.69, 11.62], [-1.28, 1.16, 11.93], [-0.0, 2.3, 12.2], [-0.0, 5.22, 12.58], [-2.81, 1.35, 12.75], [-2.81, 6.17, 13.13], [-4.08, 5.03, 13.4], [-1.28, 5.56, 13.71], [-3.12, 7.74, 13.78], [-5.4, 2.66, 13.89], [-2.59, 2.63, 13.91], [-3.97, 3.56, 14.32], [-1.17, 2.56, 14.9], [-1.17, 5.5, 15.44], [-2.81, 0.22, 15.47], [-1.28, 1.03, 15.71], [-2.59, 6.32, 16.0], [-3.97, 3.87, 16.02], [-1.16, 3.87, 16.02], [-5.4, 6.32, 16.04], [-4.08, 1.03, 16.32], [-0.0, 0.22, 16.57], [-3.97, 5.5, 16.6], [-3.97, 2.56, 17.14], [-1.17, 3.56, 17.72], [-5.4, 2.63, 18.13], [-2.59, 2.66, 18.15], [-0.32, 0.0, 18.26], [-4.08, 5.56, 18.33], [-1.28, 5.03, 18.64], [-0.0, 6.17, 18.91], [-0.0, 1.35, 19.29], [-2.81, 5.22, 19.46], [-2.81, 2.3, 19.84], [-4.08, 1.16, 20.11], [-1.28, 1.67, 20.4], [-3.11, 3.89, 20.52], [-5.39, 6.5, 20.59], [-2.56, 6.48, 20.62], [-3.96, 7.4, 20.98], [-1.15, 6.42, 21.65], [-1.14, 1.65, 22.13], [-2.81, 4.14, 22.22], [-1.28, 4.94, 22.57], [-2.56, 2.48, 22.65], [-3.92, 7.74, 22.64], [-1.16, 0.02, 22.74], [-5.46, 2.38, 22.88], [-4.0, 4.95, 23.2], [-0.02, 4.08, 23.5], [-3.92, 1.62, 23.12], [-3.94, 6.56, 23.88], [-1.14, 7.47, 24.46], [-5.5, 6.38, 24.57], [-2.76, 7.03, 25.06], [-0.25, 3.7, 25.18], [-4.08, 1.69, 24.83], [-1.2, 1.19, 25.34], [-16.62, 2.13, 25.74], [-2.85, 1.15, 25.88], [-11.27, 0.75, 6.6], [-14.2, 2.34, 7.22], [-15.24, 1.05, 6.74], [-12.57, 1.63, 7.07], [-14.65, 3.83, 6.88], [-16.76, 6.88, 7.09], [-13.89, 6.31, 7.45], [-15.16, 7.31, 7.7], [-12.39, 6.42, 8.21], [-12.43, 1.58, 8.89], [-14.18, 4.72, 8.19], [-12.49, 4.86, 8.89], [-13.95, 2.3, 9.04], [-15.26, 7.73, 9.37], [-12.38, 7.7, 9.39], [-16.67, 2.43, 9.38], [-15.37, 4.97, 9.5], [-11.26, 4.11, 9.82], [-15.24, 1.61, 9.9], [-15.22, 6.41, 10.46], [-12.4, 7.4, 11.06], [-16.62, 6.51, 11.48], [-13.82, 6.5, 11.45], [-11.54, 3.87, 11.55], [-15.31, 1.69, 11.62], [-12.5, 1.16, 11.93], [-11.23, 2.3, 12.2], [-11.23, 5.22, 12.58], [-14.04, 1.35, 12.75], [-14.04, 6.17, 13.13], [-15.31, 5.03, 13.4], [-12.5, 5.56, 13.71], [-14.35, 7.74, 13.78], [-16.62, 2.66, 13.89], [-13.82, 2.63, 13.91], [-15.2, 3.56, 14.32], [-12.39, 2.56, 14.9], [-12.39, 5.5, 15.44], [-14.04, 0.22, 15.47], [-12.5, 1.03, 15.71], [-13.82, 6.32, 16.0], [-15.2, 3.87, 16.02], [-12.39, 3.87, 16.02], [-16.62, 6.32, 16.04], [-15.31, 1.03, 16.32], [-11.23, 0.22, 16.57], [-15.2, 5.5, 16.6], [-15.2, 2.56, 17.14], [-12.39, 3.56, 17.72], [-16.62, 2.63, 18.13], [-13.82, 2.66, 18.15], [-11.54, 0.0, 18.26], [-15.31, 5.56, 18.33], [-12.5, 5.03, 18.64], [-11.23, 6.17, 18.91], [-11.23, 1.35, 19.29], [-14.04, 5.22, 19.46], [-14.04, 2.3, 19.84], [-15.31, 1.16, 20.11], [-12.5, 1.69, 20.4], [-14.35, 3.89, 20.5], [-16.62, 6.51, 20.59], [-13.8, 6.49, 20.6], [-15.2, 7.41, 20.99], [-12.39, 6.43, 21.61], [-12.38, 1.66, 22.12], [-14.05, 4.12, 22.2], [-12.52, 4.94, 22.52], [-13.81, 2.46, 22.65], [-15.22, 7.73, 22.65], [-12.39, 0.03, 22.69], [-16.62, 2.52, 22.7], [-15.29, 4.88, 23.18], [-11.27, 4.09, 23.43], [-15.22, 1.63, 23.15], [-15.27, 6.48, 23.87], [-12.4, 7.45, 24.37], [-16.64, 6.56, 24.88], [-13.94, 6.82, 24.93], [-11.76, 3.72, 25.04], [-15.26, 1.62, 24.84], [-12.58, 1.08, 25.39], [-11.33, 2.21, 25.81], [-14.22, 0.76, 25.88], [-15.79, 1.65, 41.44], [-1.06, 2.91, 40.34], [-15.79, 4.24, 39.62], [-15.79, 1.7, 38.76], [-1.06, 3.0, 37.71], [-15.79, 1.62, 36.16], [-1.06, 2.92, 35.03], [-15.79, 4.24, 34.28], [-15.79, 1.69, 33.53], [-1.06, 2.98, 32.4], [-15.8, 1.59, 30.73], [-1.03, 2.93, 29.65], [-15.74, 3.95, 28.54], [-15.66, 1.38, 27.73], [-1.75, 3.9, 26.72], [-3.16, 1.65, 41.44], [-5.27, 2.91, 40.34], [-3.16, 4.24, 39.62], [-3.16, 1.7, 38.76], [-5.27, 3.0, 37.71], [-3.16, 1.62, 36.16], [-5.27, 2.92, 35.03], [-3.16, 4.24, 34.28], [-3.16, 1.69, 33.53], [-5.27, 2.98, 32.4], [-3.16, 1.54, 30.79], [-5.24, 2.83, 29.67], [-3.16, 4.25, 29.44], [-3.19, 1.87, 27.97], [-5.08, 3.62, 27.11], [-1.05, 5.52, 41.44], [-3.16, 6.78, 40.34], [-1.06, 0.37, 39.62], [-1.06, 5.57, 38.76], [-3.16, 6.87, 37.71], [-1.06, 5.5, 36.16], [-3.16, 6.79, 35.03], [-1.06, 0.37, 34.28], [-1.06, 5.56, 33.53], [-3.16, 6.86, 32.4], [-0.92, 5.52, 30.92], [-3.17, 6.85, 29.75], [-1.1, 0.47, 28.76], [-1.1, 5.58, 28.47], [-3.26, 6.34, 27.15], [-7.37, 1.65, 41.44], [-9.48, 2.91, 40.34], [-7.37, 4.24, 39.62], [-7.37, 1.7, 38.76], [-9.48, 3.0, 37.71], [-7.37, 1.62, 36.16], [-9.48, 2.92, 35.03], [-7.37, 4.24, 34.28], [-7.37, 1.69, 33.53], [-9.48, 2.98, 32.4], [-7.33, 1.56, 30.83], [-9.51, 2.92, 29.86], [-7.33, 4.16, 29.32], [-7.63, 1.52, 28.02], [-9.28, 3.34, 27.24], [-5.26, 5.52, 41.44], [-7.37, 6.78, 40.34], [-5.27, 0.37, 39.62], [-5.27, 5.57, 38.76], [-7.37, 6.87, 37.71], [-5.27, 5.5, 36.16], [-7.37, 6.79, 35.03], [-5.27, 0.37, 34.28], [-5.27, 5.56, 33.53], [-7.37, 6.86, 32.4], [-5.28, 5.63, 30.95], [-7.34, 6.83, 29.72], [-5.3, 0.47, 28.62], [-5.34, 5.69, 28.45], [-7.47, 6.15, 27.07], [-11.58, 1.65, 41.44], [-13.69, 2.91, 40.34], [-11.58, 4.24, 39.62], [-11.58, 1.7, 38.76], [-13.69, 3.0, 37.71], [-11.58, 1.62, 36.16], [-13.69, 2.92, 35.03], [-11.58, 4.24, 34.28], [-11.58, 1.69, 33.53], [-13.69, 2.98, 32.4], [-11.63, 1.61, 30.83], [-13.72, 2.88, 29.76], [-11.71, 4.19, 28.94], [-11.31, 1.81, 28.12], [-13.33, 4.76, 26.0], [-9.47, 5.52, 41.44], [-11.58, 6.78, 40.34], [-9.48, 0.37, 39.62], [-9.48, 5.57, 38.76], [-11.58, 6.87, 37.71], [-9.48, 5.5, 36.16], [-11.58, 6.79, 35.03], [-9.48, 0.37, 34.28], [-9.48, 5.56, 33.53], [-11.58, 6.86, 32.4], [-9.53, 5.48, 30.95], [-11.64, 6.74, 29.7], [-9.49, 0.32, 29.14], [-9.47, 5.49, 28.48], [-11.22, 6.76, 27.11], [-13.68, 5.52, 41.44], [-15.79, 6.78, 40.34], [-13.69, 0.37, 39.62], [-13.69, 5.57, 38.76], [-15.79, 6.87, 37.71], [-13.69, 5.5, 36.16], [-15.79, 6.79, 35.03], [-13.69, 0.37, 34.28], [-13.69, 5.56, 33.53], [-15.79, 6.86, 32.4], [-13.79, 5.48, 30.82], [-15.8, 6.81, 29.6], [-13.58, 0.44, 28.8], [-13.76, 5.62, 28.26], [-16.11, 6.5, 26.98]], "largest_force_eV_per_A": 0.043}, "notes_on_the_results": {"warnings": ["Alone, the slab of Si₃N₄ has states deep in its gap, as a face that isn't fully reconstructed does. Its bare levels, the dipole and the work may therefore be far from a real surface's, and so may the line-up where the crystals hardly bond.", "The joined cell has rearranged, moving an atom of In in Ni₂In₃ by 2.1 Å, and another search could end elsewhere.", "The crystals have begun to react or mix, and the values include that. These atoms have lost at least half of their shortest bonds to their own crystal, and are bonded to the other: 1 In of Ni₂In₃ (from Ni to N)."]}, "run_times": ["structure search with the learned potential PET-MAD and D3 (372 atoms): 1,545 s on 16 vCPUs (AMD EPYC).", "r²SCAN+rVV10 potentials and edges of a bulk crystal in our DFT code (28 atoms): 8 s on 16 vCPUs (AMD EPYC).", "HSE06 band edges of a bulk crystal in our DFT code (28 atoms): 12 s on 16 vCPUs (AMD EPYC).", "r²SCAN+rVV10 relaxation of a slab in our DFT code, 5 runs (120 to 372 atoms): 151 to 1,594 s each on 16 vCPUs (AMD EPYC, Intel Xeon).", "r²SCAN+rVV10 single point of a slab in our DFT code, 2 runs (372 atoms): 300 to 453 s each on 60 vCPUs (Intel Xeon).", "r²SCAN+rVV10 single point of a slab in our DFT code, 3 runs (120 to 252 atoms): 150 to 228 s each on 16 vCPUs (Intel Xeon)."]}